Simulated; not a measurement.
{"series": "Adsorption of butyl compounds, BuX, on 4H-SiC(0001), with one OH on each top Si atom", "what_changes": "the head group X", "about": "These values are gathered from the members' own records, and the series may have further members that aren't given here. A pair of members is compared in the methods that have both. The methods disagree on it if two put it in opposite orders, each by more than any stated margin, and it's otherwise too close to tell if one is within that margin. Signs are counted likewise. A percentage is null where the mean size is within the margin. Agreement between methods doesn't show that they're right.", "quantities": [{"quantity": "adsorption energy, in eV", "methods_and_checks": ["Plane-wave PAW DFT, with one adsorbate in a periodic slab's cell. A learned potential proposed the poses, r²SCAN+rVV10 relaxed the best, and the other functionals took its lowest structure, which they relaxed again on metals and left as it was elsewhere, so another form may be lower in them. Each value is for the lowest structure found in which the adsorbate stays whole, counted from the clean slab and the free adsorbate, and is negative for binding. A member that reacted in every start, or in effect in its lowest structure, is missing. Reactions weren't searched for and no barrier was calculated, so a member with no remark on a lower product may be only metastable too. Members can also differ in their cell, as each one's coverage shows, and unlike surfaces in their slab's thickness and in how fully they're ended."], "members": [{"member": "BuNH2", "note": "1.0 per nm²; hydrogen-bonded; its class is unchecked against measurements", "r²SCAN+rVV10": -0.75, "rev-vdW-DF2": -0.7, "RPBE-D3": -0.64, "HSE06-D3": -0.73, "ωB97M-V": -0.7}, {"member": "BuOH", "note": "1.0 per nm²; hydrogen-bonded; its class is unchecked against measurements", "r²SCAN+rVV10": -0.68, "rev-vdW-DF2": -0.62, "RPBE-D3": -0.53, "HSE06-D3": -0.65, "ωB97M-V": -0.66}, {"member": "BuSH", "note": "1.0 per nm²; hydrogen-bonded; its class is unchecked against measurements", "r²SCAN+rVV10": -0.54, "rev-vdW-DF2": -0.46, "RPBE-D3": -0.51, "HSE06-D3": -0.54, "ωB97M-V": -0.57}, {"member": "BuPO3H2", "note": "0.6 per nm²; hydrogen-bonded; its class is unchecked against measurements", "r²SCAN+rVV10": -1.08, "rev-vdW-DF2": -0.96, "RPBE-D3": -0.87, "HSE06-D3": -1.07, "ωB97M-V": -1.07}], "agreement": {"margin": 0.05, "all methods": {"on_each_member's_sign": {"agree": 4, "disagree": 0}, "on_each_pair's_order": {"agree": 4, "disagree": 0, "too_close_to_tell": 2}}, "rev-vdW-DF2 against r²SCAN+rVV10": {"on_each_member's_sign": {"agree": 4, "disagree": 0}, "on_each_pair's_order": {"agree": 6, "disagree": 0}, "mean_difference": 0.0775, "mean_absolute_difference_as_percent_of_the_mean_size": 10.2, "mean_absolute_difference_in_changes_between_members_as_percent_of_their_mean_size": 13.6}, "RPBE-D3 against r²SCAN+rVV10": {"on_each_member's_sign": {"agree": 4, "disagree": 0}, "on_each_pair's_order": {"agree": 5, "disagree": 0, "too_close_to_tell": 1}, "mean_difference": 0.125, "mean_absolute_difference_as_percent_of_the_mean_size": 16.4, "mean_absolute_difference_in_changes_between_members_as_percent_of_their_mean_size": 34.3}, "HSE06-D3 against r²SCAN+rVV10": {"on_each_member's_sign": {"agree": 4, "disagree": 0}, "on_each_pair's_order": {"agree": 6, "disagree": 0}, "mean_difference": 0.015, "mean_absolute_difference_as_percent_of_the_mean_size": 2.0, "mean_absolute_difference_in_changes_between_members_as_percent_of_their_mean_size": 5.9}, "ωB97M-V against r²SCAN+rVV10": {"on_each_member's_sign": {"agree": 4, "disagree": 0}, "on_each_pair's_order": {"agree": 5, "disagree": 0, "too_close_to_tell": 1}, "mean_difference": 0.0125, "mean_absolute_difference_as_percent_of_the_mean_size": 3.6, "mean_absolute_difference_in_changes_between_members_as_percent_of_their_mean_size": 14.8}}}]}